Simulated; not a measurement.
{"formula": "ZnMnCr4Te8", "space_group": "F-43m", "property": "Bader charges", "method": {"name": "r²SCAN+rVV10, with Bader's analysis of the density", "program": "our DFT code", "known_error": "In our tests on over 100 crystals, our DFT code's and VASP's mean charges of an element differed by 0.01 e in the median, and by about 0.3 e at most, in perchlorates, where our DFT code's match a calculation with all the electrons."}, "notes": ["Sites are numbered by element in the order of the structure's list, and are given only where an element's atoms differ by 0.05 e or more.", "A Bader charge is not an oxidation state: in a salt it's usually smaller, and in an alloy it also counts how the atoms share the space.", "Our own script averages the atoms' charges, and gives any maximum of the density on a bond between two like atoms of a non-metal or metalloid to those atoms.", "The values leave out spin–orbit coupling.", "The remaining notes are on the crystal's structure and ground state.", "r²SCAN+rVV10 can choose the wrong magnetic order, or give one to a crystal that really has none."], "caution": "The crystal's structure or ground state is in some doubt; see the notes after the results.", "structure": {"cell": {"a": 11.404}, "sites": [["Zn", "4a", 0, 0, 0], ["Mn", "4c", 0.25, 0.25, 0.25], ["Cr", "16e", 0.6251, 0.6251, 0.6251], ["Te", "16e", 0.3852, 0.3852, 0.3852], ["Te", "16e", 0.8658, 0.8658, 0.8658]], "relaxed_in": "r²SCAN+rVV10", "starting_structure": "a guess, made by putting other elements into another crystal's structure, and relaxing or resizing it with learned potentials"}, "values": {"mean_charges_e": {"Zn": 0.59, "Mn": 0.95, "Cr": 1.04, "Te": -0.71}, "charges_of_unlike_sites_e": {"Te1": -0.74, "Te2": -0.68}, "mean_basin_volumes_Å3": {"Zn": 17.4, "Mn": 16.9, "Cr": 12.3, "Te": 35.9}}, "ground_state": {"method": "r²SCAN+rVV10", "program": "our DFT code", "energy_above_hull_meV_per_atom": 0, "magnetic_order": "ferromagnetic"}, "notes_on_the_results": {"notes": ["The remaining notes are on the crystal's structure and ground state.", "The gap depends on the magnetic order: on the k-points of the final runs in r²SCAN+rVV10, an order with opposed spins at +14.5 meV per Mn or Cr atom has a gap about 0.4 eV wider than the given order's.", "Calculated moments can open a gap as narrow as this crystal's in one that is really a metal, as r²SCAN's do in TaSe₂, though a real gap may also be wider."]}, "run_times": {"this_property": ["Our DFT code, r²SCAN+rVV10 single point with Bader charges (14 atoms, 6×6×6 k-mesh, spin-polarised): 51 s on 16 vCPUs (AMD EPYC)."]}}